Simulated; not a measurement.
{"formula": "Y5Mn2Bi", "space_group": "I4/mcm", "property": "Bader charges", "method": {"name": "r²SCAN, with Bader's analysis of the density", "program": "our DFT code", "known_error": "In our tests on over 100 crystals, our DFT code's and VASP's mean charges of an element differed by 0.01 e in the median, and by about 0.3 e at most, in perchlorates, where our DFT code's match a calculation with all the electrons."}, "notes": ["A Bader charge is not an oxidation state: in a salt it's usually smaller, and in an alloy it also counts how the atoms share the space.", "Our own script averages the atoms' charges, and gives any maximum of the density on a bond between two like atoms of a non-metal or metalloid to those atoms.", "Electrons between the atoms, as in an electride, count as an atom's unless the density has a maximum there.", "The values leave out spin–orbit coupling.", "The remaining notes are on the crystal's structure and ground state.", "r²SCAN can give a metal moments that are too large, or that the real one lacks, and can choose the wrong order."], "caution": "The crystal's structure or ground state is in some doubt; see the notes after the results.", "structure": {"cell": {"a": 8.034, "c": 13.455}, "sites": [["Y", "4c", 0, 0, 0], ["Y", "16l", 0.1582, 0.6582, 0.1447], ["Mn", "8h", 0.3721, 0.8721, 0], ["Bi", "4a", 0, 0, 0.25]], "relaxed_in": "r²SCAN", "starting_structure": "a guess, made by putting other elements into another crystal's structure, and relaxing or resizing it with learned potentials"}, "values": {"mean_charges_e": {"Y": 1.15, "Mn": -1.84, "Bi": -2.09}, "mean_basin_volumes_Å3": {"Y": 21.3, "Mn": 33.1, "Bi": 44.5}}, "ground_state": {"method": "r²SCAN", "program": "our DFT code", "energy_above_hull_meV_per_atom": 67, "magnetic_order": "antiferromagnetic", "kind_of_order_is_decided_in_this_method": false}, "notes_on_the_results": {"notes": ["The remaining notes are on the crystal's structure and ground state.", "The magnetic order is undecided, since the lowest states are too close to rank with confidence.", "Against the structure on which the magnetic orders were first compared, the lowest one's relaxation strains the crystal by up to 3.4%."]}, "run_times": {"this_property": ["Our DFT code, r²SCAN single point with Bader charges (32 atoms, 100 k-points, spin-polarised): 1.8 min on 16 vCPUs (Intel Xeon)."]}}